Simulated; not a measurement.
{"series": "Solutes and the host's own atoms diffusing along the coincidence interface of Mo(110) with N-terminated TiN(111)", "what_changes": "the moving element", "about": "These values are gathered from the members' own records, and the series may have further members that aren't given here. A pair of members is compared in the methods that have both. The methods disagree on it if two put it in opposite orders, each by more than any stated margin, and it's otherwise too close to tell if one is within that margin. Signs are counted likewise. A percentage is null where the mean size is within the margin. Agreement between methods doesn't show that they're right.", "quantities": [{"quantity": "activation energy in the easiest direction, in eV", "methods_and_checks": ["r²SCAN forms and saddles in the DFT code, from a learned potential's search, with the other methods as single points on those structures, scaled to their own lattices. They're at 0 K, with one defect in a small periodic cell. Each activation energy counts from the lowest state in its own cell, so an interface that binds the mover can have a higher one than the crystal and still carry more. H, B, C, N and O were made to travel only as interstitials. Guests weren't tried inside the liner or cap. This sort missed its lab check, of activation energies along wires' interfaces. Differences between liners or caps were off by 0.39 eV, or 128% of their measured size. Real liners and caps are often amorphous, and ours are crystals."], "members": [{"member": "H", "r²SCAN": 0.71, "PBEsol": 0.76, "RPBE": 0.66}, {"member": "B", "r²SCAN": 2.09, "PBEsol": 2.03, "RPBE": 1.94}, {"member": "C", "r²SCAN": 2.47, "PBEsol": 2.43, "RPBE": 2.29}, {"member": "N", "r²SCAN": 2.24, "PBEsol": 2.12, "RPBE": 1.94}, {"member": "O", "r²SCAN": 1.88, "PBEsol": 1.7, "RPBE": 1.6}, {"member": "F", "note": "For F as an interstitial, at the interface: the host can rebuild around it into a structure that is 0.95 eV lower in r²SCAN, at the relaxations' settings. That was set aside, so its forms here are only metastable, and a route through rebuilt ones might have a lower top.", "r²SCAN": 2.06, "PBEsol": 1.9, "RPBE": 2.16}, {"member": "Si", "r²SCAN": 3.73, "PBEsol": 3.69, "RPBE": 3.4}, {"member": "Cl", "note": "For Cl as an interstitial, or on a site beside an interstitial Mo atom, at the interface: the host can rebuild around it into a structure that is 0.40 eV lower in r²SCAN, at the relaxations' settings. That was set aside, so its forms here are only metastable, and a route through rebuilt ones might have a lower top.", "r²SCAN": 3.19, "PBEsol": 3.11, "RPBE": 2.99}, {"member": "Ti", "r²SCAN": 3.73, "PBEsol": 4.25, "RPBE": 3.46}, {"member": "Mo's own atoms", "r²SCAN": 3.43, "PBEsol": 3.95, "RPBE": 3.18}, {"member": "W", "r²SCAN": 3.95, "PBEsol": 4.03, "RPBE": 3.6}], "agreement": {"margin": 0.05, "all methods": {"on_each_member's_sign": {"agree": 11, "disagree": 0}, "on_each_pair's_order": {"agree": 49, "disagree": 4, "too_close_to_tell": 2}}, "PBEsol against r²SCAN": {"on_each_member's_sign": {"agree": 11, "disagree": 0}, "on_each_pair's_order": {"agree": 51, "disagree": 2, "too_close_to_tell": 2}, "mean_difference": 0.0445, "mean_absolute_difference_as_percent_of_the_mean_size": 6.3, "mean_absolute_difference_in_changes_between_members_as_percent_of_their_mean_size": 22.0}, "RPBE against r²SCAN": {"on_each_member's_sign": {"agree": 11, "disagree": 0}, "on_each_pair's_order": {"agree": 51, "disagree": 1, "too_close_to_tell": 3}, "mean_difference": -0.205, "mean_absolute_difference_as_percent_of_the_mean_size": 8.3, "mean_absolute_difference_in_changes_between_members_as_percent_of_their_mean_size": 12.7}}}, {"quantity": "segregation energy of the lowest state, in eV (negative where it's bound)", "methods_and_checks": ["r²SCAN forms and saddles in the DFT code, from a learned potential's search, with the other methods as single points on those structures, scaled to their own lattices. They're at 0 K, with one defect in a small periodic cell. Each activation energy counts from the lowest state in its own cell, so an interface that binds the mover can have a higher one than the crystal and still carry more. H, B, C, N and O were made to travel only as interstitials. Guests weren't tried inside the liner or cap. This sort missed its lab check, of activation energies along wires' interfaces. Differences between liners or caps were off by 0.39 eV, or 128% of their measured size. Real liners and caps are often amorphous, and ours are crystals."], "members": [{"member": "H", "r²SCAN": -0.75, "PBEsol": -0.78, "RPBE": -0.7}, {"member": "B", "r²SCAN": -1.65, "PBEsol": -1.54, "RPBE": -1.46}, {"member": "C", "r²SCAN": -1.72, "PBEsol": -1.59, "RPBE": -1.5}, {"member": "N", "r²SCAN": -1.87, "PBEsol": -1.69, "RPBE": -1.6}, {"member": "O", "note": "For O as an interstitial, in the perfect crystal: its path is nearly flat, and in r²SCAN, PBEsol and RPBE the point that the search took for its top lies under its lowest form, so the energies count from that point, and the barrier is the size of their difference.", "r²SCAN": -2.16, "PBEsol": -1.88, "RPBE": -1.8}, {"member": "F", "note": "For F as an interstitial, at the interface: the host can rebuild around it into a structure that is 0.95 eV lower in r²SCAN, at the relaxations' settings. That was set aside, so its forms here are only metastable, and a route through rebuilt ones might have a lower top.", "r²SCAN": -2.43, "PBEsol": -2.02, "RPBE": -2.31}, {"member": "Si", "r²SCAN": -0.25, "PBEsol": -0.22, "RPBE": -0.25}, {"member": "Cl", "note": "For Cl as an interstitial, or on a site beside an interstitial Mo atom, at the interface: the host can rebuild around it into a structure that is 0.40 eV lower in r²SCAN, at the relaxations' settings. That was set aside, so its forms here are only metastable, and a route through rebuilt ones might have a lower top.", "r²SCAN": -1.74, "PBEsol": -1.03, "RPBE": -1.43}, {"member": "Ti", "r²SCAN": -1.33, "PBEsol": -1.15, "RPBE": -1.17}, {"member": "W", "r²SCAN": 0.01, "PBEsol": 0.0, "RPBE": 0.0}], "agreement": {"margin": 0.05, "all methods": {"on_each_member's_sign": {"agree": 9, "disagree": 0, "too_close_to_tell": 1}, "on_each_pair's_order": {"agree": 41, "disagree": 2, "too_close_to_tell": 2}}, "PBEsol against r²SCAN": {"on_each_member's_sign": {"agree": 9, "disagree": 0, "too_close_to_tell": 1}, "on_each_pair's_order": {"agree": 41, "disagree": 2, "too_close_to_tell": 2}, "mean_difference": 0.199, "mean_absolute_difference_as_percent_of_the_mean_size": 14.9, "mean_absolute_difference_in_changes_between_members_as_percent_of_their_mean_size": 26.3}, "RPBE against r²SCAN": {"on_each_member's_sign": {"agree": 9, "disagree": 0, "too_close_to_tell": 1}, "on_each_pair's_order": {"agree": 42, "disagree": 0, "too_close_to_tell": 3}, "mean_difference": 0.167, "mean_absolute_difference_as_percent_of_the_mean_size": 12.1, "mean_absolute_difference_in_changes_between_members_as_percent_of_their_mean_size": 16.4}}}, {"quantity": "activation energy in the easiest direction less the perfect crystal's, in eV", "methods_and_checks": ["r²SCAN forms and saddles in the DFT code, from a learned potential's search, with the other methods as single points on those structures, scaled to their own lattices. They're at 0 K, with one defect in a small periodic cell. Each activation energy counts from the lowest state in its own cell, so an interface that binds the mover can have a higher one than the crystal and still carry more. H, B, C, N and O were made to travel only as interstitials. Guests weren't tried inside the liner or cap. This sort missed its lab check, of activation energies along wires' interfaces. Differences between liners or caps were off by 0.39 eV, or 128% of their measured size. Real liners and caps are often amorphous, and ours are crystals."], "members": [{"member": "H", "r²SCAN": 0.54, "PBEsol": 0.59, "RPBE": 0.51}, {"member": "B", "r²SCAN": 0.81, "PBEsol": 0.79, "RPBE": 0.74}, {"member": "C", "r²SCAN": 1.15, "PBEsol": 1.09, "RPBE": 1.04}, {"member": "N", "r²SCAN": 1.44, "PBEsol": 1.33, "RPBE": 1.26}, {"member": "O", "note": "For O as an interstitial, in the perfect crystal: its path is nearly flat, and in r²SCAN, PBEsol and RPBE the point that the search took for its top lies under its lowest form, so the energies count from that point, and the barrier is the size of their difference.", "r²SCAN": 1.86, "PBEsol": 1.63, "RPBE": 1.5}, {"member": "F", "note": "For F as an interstitial, at the interface: the host can rebuild around it into a structure that is 0.95 eV lower in r²SCAN, at the relaxations' settings. That was set aside, so its forms here are only metastable, and a route through rebuilt ones might have a lower top.", "r²SCAN": 1.5, "PBEsol": 1.24, "RPBE": 1.45}, {"member": "Si", "r²SCAN": -0.51}, {"member": "Cl", "note": "For Cl as an interstitial, or on a site beside an interstitial Mo atom, at the interface: the host can rebuild around it into a structure that is 0.40 eV lower in r²SCAN, at the relaxations' settings. That was set aside, so its forms here are only metastable, and a route through rebuilt ones might have a lower top.", "r²SCAN": 0.12, "PBEsol": -0.05, "RPBE": 0.0}, {"member": "Ti", "r²SCAN": -0.83, "PBEsol": -0.14, "RPBE": -0.64}, {"member": "Mo's own atoms", "r²SCAN": -0.99, "PBEsol": -0.28, "RPBE": -0.77}, {"member": "W", "r²SCAN": -0.76}]}, {"quantity": "activation energy of that mover's dilute flux in the easiest direction less the perfect crystal's, in eV (with the segregation energy counted)", "methods_and_checks": ["r²SCAN forms and saddles in the DFT code, from a learned potential's search, with the other methods as single points on those structures, scaled to their own lattices. They're at 0 K, with one defect in a small periodic cell. Each activation energy counts from the lowest state in its own cell, so an interface that binds the mover can have a higher one than the crystal and still carry more. H, B, C, N and O were made to travel only as interstitials. Guests weren't tried inside the liner or cap. This sort missed its lab check, of activation energies along wires' interfaces. Differences between liners or caps were off by 0.39 eV, or 128% of their measured size. Real liners and caps are often amorphous, and ours are crystals."], "members": [{"member": "H", "r²SCAN": -0.21, "PBEsol": -0.19, "RPBE": -0.19}, {"member": "B", "r²SCAN": -0.84, "PBEsol": -0.75, "RPBE": -0.71}, {"member": "C", "r²SCAN": -0.57, "PBEsol": -0.49}, {"member": "N", "r²SCAN": -0.43, "PBEsol": -0.37, "RPBE": -0.34}, {"member": "O", "note": "For O as an interstitial, in the perfect crystal: its path is nearly flat, and in r²SCAN, PBEsol and RPBE the point that the search took for its top lies under its lowest form, so the energies count from that point, and the barrier is the size of their difference.", "r²SCAN": -0.3, "PBEsol": -0.25, "RPBE": -0.3}, {"member": "F", "note": "For F as an interstitial, at the interface: the host can rebuild around it into a structure that is 0.95 eV lower in r²SCAN, at the relaxations' settings. That was set aside, so its forms here are only metastable, and a route through rebuilt ones might have a lower top.", "r²SCAN": -0.93, "PBEsol": -0.78, "RPBE": -0.86}, {"member": "Si", "r²SCAN": -0.76, "RPBE": -0.64}, {"member": "Cl", "note": "For Cl as an interstitial, or on a site beside an interstitial Mo atom, at the interface: the host can rebuild around it into a structure that is 0.40 eV lower in r²SCAN, at the relaxations' settings. That was set aside, so its forms here are only metastable, and a route through rebuilt ones might have a lower top.", "r²SCAN": -1.63, "PBEsol": -1.08, "RPBE": -1.43}, {"member": "Ti", "r²SCAN": -2.15, "PBEsol": -1.29, "RPBE": -1.81}, {"member": "W", "r²SCAN": -0.75}]}]}